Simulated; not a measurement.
{"formula": "La8Sn5As", "space_group": "I-4", "property": "Bader charges", "method": {"name": "r²SCAN, with Bader's analysis of the density", "program": "our DFT code", "known_error": "In our tests on over 100 crystals, our DFT code's and VASP's mean charges of an element differed by 0.01 e in the median, and by about 0.3 e at most, in perchlorates, where our DFT code's match a calculation with all the electrons."}, "notes": ["A Bader charge is not an oxidation state: in a salt it's usually smaller, and in an alloy it also counts how the atoms share the space.", "Our own script averages the atoms' charges, and gives any maximum of the density on a bond between two like atoms of a non-metal or metalloid to those atoms.", "Electrons between the atoms, as in an electride, count as an atom's unless the density has a maximum there.", "The values leave out spin–orbit coupling."], "values": {"mean_charges_e": {"La": 1.37, "Sn": -1.83, "As": -1.79}, "mean_basin_volumes_Å3": {"La": 26.2, "Sn": 43.3, "As": 37.1}}, "structure": {"cell": {"a": 9.729, "c": 9.782}, "sites": [["La", "8g", 0.0702, 0.3207, 0.9449], ["La", "8g", 0.0687, 0.1907, 0.3028], ["Sn", "2a", 0, 0, 0], ["Sn", "8g", 0.1237, 0.2488, 0.6253], ["As", "2c", 0, 0.5, 0.25]], "relaxed_in": "r²SCAN", "starting_structure": "a guess, made by putting other elements into a known structure and scaling its cell"}, "ground_state": {"method": "r²SCAN", "program": "our DFT code", "energy_above_hull_meV_per_atom": 25, "magnetic_order": "none"}, "run_times": {"this_property": ["Our DFT code, r²SCAN single point with Bader charges (14 atoms, 192 k-points): 28 s on 16 vCPUs (AMD EPYC)."]}}